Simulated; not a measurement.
{"series": "Pairs of C on a site of Si with a defect between the sites in silicon, at the charge +1", "what_changes": "the partner", "about": "These values are gathered from the members' own records, and the series may have further members that aren't given here. A pair of members is compared in the methods that have both. The methods disagree on it if two put it in opposite orders, each by more than any stated margin, and it's otherwise too close to tell if one is within that margin. Signs are counted likewise. A percentage is null where the mean size is within the margin. Agreement between methods doesn't show that they're right.", "quantities": [{"quantity": "the relaxation volume with the Fermi level tied to the conduction band's edge, in Å³", "methods_and_checks": ["Plane-wave PAW DFT, from supercells' stresses, with each method on its own lattice. Against measurements, and as a share of their mean size, HSE06 missed the volumes of 12 dopants in Si, Ge, GaAs and diamond by 20% on average, the pressure shifts of 16 levels in Si, Ge, GaAs and InP by 19%, and the traceless dipoles of 6 defects in Si and diamond by 26%, with every clear sign right. Most of those levels' shifts are largely the band's own. No other host was checked, and so no oxide or nitride."], "members": [{"member": "an interstitial Cl", "HSE06": -7.4, "DD-r²SCAN": -6.4, "r²SCAN": -6.3}, {"member": "an interstitial Co", "note": "In the search this pair lay above its separated parts at every Fermi level, so it isn't bound, and would last only while they can't move.", "HSE06": -22.2, "DD-r²SCAN": -22.5, "r²SCAN": -23.6}, {"member": "an interstitial Cr", "note": "In the search this pair lay above its separated parts at every Fermi level, so it isn't bound, and would last only while they can't move.", "HSE06": -17.4, "DD-r²SCAN": -17.4, "r²SCAN": -18.1}, {"member": "an interstitial F", "HSE06": -15.1, "DD-r²SCAN": -14.8, "r²SCAN": -14.8}, {"member": "an interstitial H", "HSE06": -12.8, "DD-r²SCAN": -12.6, "r²SCAN": -12.7}, {"member": "an interstitial N", "HSE06": -21.5, "DD-r²SCAN": -20.9, "r²SCAN": -20.9}], "agreement": {"margin": 0.7, "all methods": {"on_each_member's_sign": {"agree": 6, "disagree": 0}, "on_each_pair's_order": {"agree": 14, "disagree": 0, "too_close_to_tell": 1}}, "DD-r²SCAN against HSE06": {"on_each_member's_sign": {"agree": 6, "disagree": 0}, "on_each_pair's_order": {"agree": 14, "disagree": 0, "too_close_to_tell": 1}, "mean_difference": 0.3, "mean_absolute_difference_as_percent_of_the_mean_size": 2.5, "mean_absolute_difference_in_changes_between_members_as_percent_of_their_mean_size": 8.2}, "r²SCAN against HSE06": {"on_each_member's_sign": {"agree": 6, "disagree": 0}, "on_each_pair's_order": {"agree": 14, "disagree": 0, "too_close_to_tell": 1}, "mean_difference": 0.0, "mean_absolute_difference_as_percent_of_the_mean_size": 4.4, "mean_absolute_difference_in_changes_between_members_as_percent_of_their_mean_size": 16.2}}}]}